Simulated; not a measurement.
{"material": "amorphous La₄₀Si₃₅Al₂₅ oxide", "family": "silicate, aluminate and oxynitride glasses", "design": {"Al": 25, "Mg": 0, "Sr": 0, "La": 40, "Y": 0, "Sc": 0, "Ta": 0, "Ti": 0, "nitrogen": 0}, "nominal_atomic_percent": {"La": 14.95, "Si": 13.08, "Al": 9.35, "O": 62.62}, "method": "One small cell of this glass, which a learned potential quenched from the melt. r²SCAN in the DFT code relaxed the atoms without spin, in a cell whose volume the potential had set, and HSE06 was run on the result. A gap lies between a cell's highest filled and lowest empty levels at Γ, so tail and defect states count. The formation energy is from the elements' crystals and O₂ and N₂ molecules, with no correction. The quench is many orders of magnitude faster than any real melt's, and the glass has no hydrogen or pores, so a deposited film may be denser or lighter. This composition may crystallise or unmix when it is really melted.", "check_against_measurements": "None of these values has been checked against measurements.", "atoms_in_the_cell": {"Al": 7, "La": 13, "O": 52, "Si": 11}, "shows_crystalline_order": false, "formation_energy_ev_per_atom": -3.318, "r2scan_gap_ev": 4.526, "hse06_gap_ev": 5.605, "relaxation": {"converged": true, "steps": 7, "energy_change_ev": -0.166, "largest_force_left_ev_per_angstrom": 0.039}, "structure_from_the_learned_potential": {"cubic_cell_side_angstrom": 10.65, "positions_angstrom": {"Al": [[1.87, 5.686, 10.517], [3.839, 0.29, 3.27], [6.511, 1.286, 4.528], [8.553, 3.244, 5.886], [5.58, 8.313, 7.546], [8.455, 3.036, 0.966], [2.604, 7.071, 7.757]], "La": [[3.543, 3.791, 8.486], [0.458, 8.613, 9.966], [5.292, 1.492, 0.238], [9.94, 10.611, 4.318], [2.257, 7.662, 3.315], [6.494, 5.588, 5.078], [0.068, 4.24, 3.609], [1.089, 1.872, 0.233], [9.951, 4.738, 8.904], [8.806, 6.517, 1.907], [6.226, 9.212, 2.169], [2.317, 9.992, 6.598], [8.621, 10.347, 8.011]], "O": [[1.377, 4.146, 9.769], [8.322, 3.119, 9.84], [1.951, 2.131, 6.741], [2.838, 5.454, 1.316], [6.317, 3.116, 4.182], [9.398, 4.293, 1.65], [7.094, 10.113, 4.342], [0.664, 1.969, 4.425], [8.823, 9.117, 5.929], [7.322, 0.192, 0.605], [1.3, 8.253, 7.87], [4.314, 1.342, 8.389], [6.41, 7.948, 6.027], [10.619, 0.467, 6.787], [5.525, 1.117, 5.992], [8.221, 1.648, 5.232], [2.249, 5.753, 6.613], [7.701, 3.9, 7.351], [3.123, 1.095, 4.653], [0.288, 6.43, 10.577], [9.795, 10.563, 10.228], [6.932, 1.576, 8.293], [5.471, 0.893, 2.99], [0.092, 2.143, 8.784], [8.728, 8.302, 9.039], [2.928, 6.235, 9.237], [3.874, 8.189, 7.245], [9.415, 1.615, 1.447], [8.238, 5.858, 9.891], [6.557, 5.293, 2.743], [4.079, 9.204, 3.338], [8.639, 4.615, 4.817], [2.486, 3.825, 4.829], [4.568, 4.571, 6.392], [1.737, 3.244, 2.14], [3.785, 6.121, 4.397], [10.2, 3.258, 6.577], [0.204, 6.462, 3.161], [3.431, 3.004, 0.198], [7.627, 7.636, 3.844], [1.286, 9.377, 4.725], [9.251, 9.68, 2.091], [6.257, 7.314, 8.767], [5.722, 3.604, 9.3], [4.454, 3.609, 2.438], [6.809, 2.949, 1.511], [6.076, 9.972, 7.855], [2.216, 8.553, 1.08], [7.258, 7.797, 0.588], [4.593, 9.834, 0.414], [2.846, 0.494, 1.785], [2.134, 10.49, 10.038]], "Si": [[2.995, 9.916, 0.663], [3.119, 3.869, 1.579], [2.108, 2.253, 5.057], [5.586, 0.857, 7.552], [3.299, 5.107, 5.532], [8.905, 0.115, 0.935], [7.569, 7.323, 9.693], [0.344, 1.992, 7.225], [7.136, 3.183, 8.705], [7.508, 8.71, 5.076], [6.054, 3.758, 2.712]]}}, "structure_relaxed_by_dft": {"cubic_cell_side_angstrom": 10.65, "positions_angstrom": {"Al": [[1.881, 5.746, 10.529], [3.808, 0.288, 3.278], [6.487, 1.282, 4.52], [8.544, 3.221, 5.889], [5.567, 8.285, 7.531], [8.474, 3.033, 0.973], [2.594, 7.082, 7.732]], "La": [[3.576, 3.798, 8.511], [0.453, 8.678, 9.954], [5.299, 1.493, 0.299], [9.959, 10.586, 4.29], [2.269, 7.614, 3.282], [6.487, 5.604, 5.091], [0.056, 4.262, 3.643], [1.083, 1.903, 0.308], [9.985, 4.752, 8.943], [8.808, 6.52, 1.873], [6.165, 9.158, 2.167], [2.324, 9.989, 6.558], [8.597, 10.293, 7.984]], "O": [[1.368, 4.178, 9.863], [8.344, 3.082, 9.84], [1.952, 2.127, 6.729], [2.875, 5.5, 1.304], [6.303, 3.117, 4.187], [9.468, 4.29, 1.586], [7.047, 10.103, 4.295], [0.674, 1.946, 4.399], [8.802, 9.135, 5.881], [7.302, 0.177, 0.682], [1.315, 8.283, 7.862], [4.326, 1.336, 8.424], [6.417, 7.945, 6.014], [10.625, 0.458, 6.824], [5.546, 1.107, 6.019], [8.215, 1.635, 5.204], [2.219, 5.778, 6.575], [7.689, 3.866, 7.358], [3.144, 1.109, 4.674], [0.292, 6.49, 10.542], [9.722, 10.612, 10.186], [6.953, 1.542, 8.304], [5.434, 0.89, 2.96], [0.206, 2.182, 8.804], [8.703, 8.258, 8.989], [2.916, 6.215, 9.194], [3.869, 8.169, 7.181], [9.403, 1.599, 1.487], [8.232, 5.838, 9.914], [6.592, 5.297, 2.772], [4.052, 9.207, 3.365], [8.634, 4.623, 4.86], [2.464, 3.839, 4.84], [4.543, 4.573, 6.431], [1.778, 3.29, 2.154], [3.818, 6.101, 4.402], [10.184, 3.218, 6.589], [0.217, 6.433, 3.113], [3.44, 3.006, 0.205], [7.625, 7.644, 3.817], [1.293, 9.366, 4.705], [9.353, 9.654, 2.033], [6.241, 7.252, 8.731], [5.757, 3.597, 9.333], [4.476, 3.655, 2.426], [6.834, 2.966, 1.53], [6.058, 9.945, 7.865], [2.198, 8.555, 1.065], [7.27, 7.814, 0.55], [4.555, 9.865, 0.445], [2.774, 0.49, 1.821], [2.102, 10.539, 10.073]], "Si": [[2.959, 9.937, 0.682], [3.141, 3.916, 1.565], [2.108, 2.26, 5.048], [5.59, 0.839, 7.576], [3.298, 5.112, 5.541], [8.896, 0.106, 0.936], [7.547, 7.29, 9.674], [0.361, 1.984, 7.244], [7.149, 3.152, 8.712], [7.483, 8.715, 5.041], [6.069, 3.771, 2.723]]}}, "run_times": ["a learned potential's quench at 7 K/ps in LAMMPS, 4 melts to a run, 4 runs (399 to 401 atoms): 2,427 to 2,441 s each on 4 vCPUs (AMD EPYC).", "a learned potential's quench of 6 small cells in LAMMPS (80 atoms): 325 s on 4 vCPUs (AMD EPYC).", "r²SCAN relaxation, 6 runs (80 to 83 atoms): 34 to 70 s each on 16 vCPUs (AMD EPYC, Intel Xeon).", "r²SCAN single point, 6 runs (80 to 83 atoms): 8 to 20 s each on 16 vCPUs (Intel Xeon).", "HSE06 single point, 6 runs (80 to 83 atoms): 17 to 44 s each on 16 vCPUs (Intel Xeon)."]}